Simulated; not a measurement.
{"title": "Ordered monolayers of R–COOH (R = butyl) on bare Ta(110)", "method": "Plane-wave PAW DFT in VASP 6.6.1, at 0 K with no vibrations. rev-vdW-DF2 relaxed the structures, and r²SCAN+rVV10, optB88-vdW and BEEF-vdW are single points on those. The three vdW-DFs use VASP's recommended PAW datasets at 500 eV, and r²SCAN+rVV10 harder ones at 600 eV. The single points have real-space projectors, a dipole correction and on a metal a finer mesh of k-points than the relaxations. Smearing is Gaussian, of 0.15 eV on a metal and otherwise 0.03, and energies are extrapolated to none. At each density, rigid molecules with extended chains were packed from random starts, the learned potential PET-MAD-S with D3 relaxed and varied the best of those, and DFT relaxed the lowest few. The free molecule is the lowest of up to four conformers, with its chain extended. A second search on the potential began from the lowest arrangements of the heads and their protons that it had found with ethyl tails.", "known_errors": "This kind of calculation missed our marks against measured monolayers, each of which was compared at its measured density, or else at the one with the lowest energy per molecule. For 33 layers the change of work function was off by 0.5 to 0.6 eV (69 to 87%, by the functional), mostly too negative, which is about as poor as guessing one value. Only 8 of those were measured from a clean face, and there rev-vdW-DF2 was off by 0.4 eV (56%). The tilts of 22 were off by 23° (109%), mostly too large. The thicknesses of 13 were off by 18%, and the densities of 18 by 19%, both mostly too small. The energies are unchecked. A second, harder search of 55 random layers found a packing over 0.1 eV lower for 3 of them, by up to 0.3 eV (16%). It moved their changes of work function, which depend strongly on the packing, by about 0.14 eV (12%) on average, and by up to 1.6 eV. Finer k-points moved 16 layers' energies by at most 0.02 eV (0.3% on average). The layer is a perfect crystal with at most three molecules in its cell, on a flat face. So small a cell can space the heads unevenly, which overstates a layer's crowding. A real layer has disordered chains, domains and pinholes, and may rebuild the face, as thiolates do on Cu, Ag and Au by binding adatoms. The search started from the stated form of the head, with acidic protons free to move, so another form may be lower. No barrier to forming the layer, or to its falling apart, was calculated. The energies leave out the entropy that a gas loses on binding, and any solvent, so they don't by themselves say which density forms. ", "face": {"name": "bare Ta(110)", "made": "The slab was cut from the bulk crystal, with 4 atomic layers. The lowest 2 are held at the bulk's places. It keeps the lattice constants of r²SCAN+rVV10, and was relaxed again in each layer's own cell."}, "molecule": {"formula": "C₅H₁₀O₂", "smiles": "OC(=O)CCCC", "R": "butyl"}, "equation": "R–COOH → RCOO* + ½ H₂", "notation": "* marks what is on the face, and a negative energy is downhill from the clean face and the gas. A tilt is from the face's normal, and the thickness runs from the clean face's highest atom to each molecule's highest, both other than H, and is averaged over the cell's molecules. The change of work function is that of the vacuum level over the face, against that under the slab.", "layers": [{"molecules_per_nm²": 5.21, "area_per_molecule_Å²": 19.2, "molecules_in_the_cell": 2, "k_points": "5×9", "energy_of_the_equation_per_molecule_eV": {"rev-vdW-DF2": -3.44, "r²SCAN+rVV10": -3.79, "optB88-vdW": -3.58, "BEEF-vdW": -2.86}, "energy_per_area_in_rev-vdW-DF2_eV_per_nm²": -18.0, "change_of_work_function_eV": {"rev-vdW-DF2": -1.32, "r²SCAN+rVV10": -1.46, "optB88-vdW": -1.24, "BEEF-vdW": -1.2}, "work_function_of_the_clean_slab_eV": {"rev-vdW-DF2": 5.0, "r²SCAN+rVV10": 5.0, "optB88-vdW": 4.99, "BEEF-vdW": 5.01}, "tilt_of_each_tail_degrees": [9, 17], "thickness_Å": 7.0, "gauche_bonds_within_the_cell's_tails": 0, "each_molecule's_bonds_to_the_face_Å": ["O–Ta 2.11, O–Ta 2.15, O–Ta 2.21, O–Ta 2.26, C–Ta 2.31, C–Ta 2.48, C–Ta 2.98", "O–Ta 2.12, O–Ta 2.18, O–Ta 2.20, O–Ta 2.21, O–Ta 2.24, C–Ta 2.36, C–Ta 2.40, C–Ta 2.67, O–Ta 2.85"], "packings_relaxed_with_the_potential": 236, "DFT's_other_packings_above_it_eV_per_molecule": [0.01], "notes_on_the_results": {"doubts": ["A carboxylate has bent over, and binds through its carbon too, with two single C–O bonds. Its dipole is unlike the upright form's."]}}, {"molecules_per_nm²": 4.35, "area_per_molecule_Å²": 23.0, "molecules_in_the_cell": 1, "k_points": "8×10", "energy_of_the_equation_per_molecule_eV": {"rev-vdW-DF2": -3.57, "r²SCAN+rVV10": -3.98, "optB88-vdW": -3.71, "BEEF-vdW": -2.99}, "energy_per_area_in_rev-vdW-DF2_eV_per_nm²": -15.5, "change_of_work_function_eV": {"rev-vdW-DF2": -1.62, "r²SCAN+rVV10": -1.8, "optB88-vdW": -1.54, "BEEF-vdW": -1.53}, "work_function_of_the_clean_slab_eV": {"rev-vdW-DF2": 5.03, "r²SCAN+rVV10": 5.01, "optB88-vdW": 4.99, "BEEF-vdW": 5.01}, "tilt_of_each_tail_degrees": [46], "thickness_Å": 5.8, "gauche_bonds_within_the_cell's_tails": 0, "each_molecule's_bonds_to_the_face_Å": ["O–Ta 2.13, O–Ta 2.16, O–Ta 2.20, O–Ta 2.22, O–Ta 2.34, C–Ta 2.38, C–Ta 2.41, C–Ta 2.73, O–Ta 2.85"], "packings_relaxed_with_the_potential": 214, "DFT's_other_packings_above_it_eV_per_molecule": [0.02, 0.38], "notes_on_the_results": {"doubts": ["A carboxylate has bent over, and binds through its carbon too, with two single C–O bonds. Its dipole is unlike the upright form's."]}}, {"molecules_per_nm²": 3.72, "area_per_molecule_Å²": 26.8, "molecules_in_the_cell": 2, "k_points": "4×8", "energy_of_the_equation_per_molecule_eV": {"rev-vdW-DF2": -3.73, "r²SCAN+rVV10": -4.11, "optB88-vdW": -3.86, "BEEF-vdW": -3.17}, "energy_per_area_in_rev-vdW-DF2_eV_per_nm²": -13.9, "change_of_work_function_eV": {"rev-vdW-DF2": -1.35, "r²SCAN+rVV10": -1.52, "optB88-vdW": -1.3, "BEEF-vdW": -1.26}, "work_function_of_the_clean_slab_eV": {"rev-vdW-DF2": 4.99, "r²SCAN+rVV10": 5.01, "optB88-vdW": 4.99, "BEEF-vdW": 5.01}, "tilt_of_each_tail_degrees": [50, 56], "thickness_Å": 5.4, "gauche_bonds_within_the_cell's_tails": 0, "each_molecule's_bonds_to_the_face_Å": ["O–Ta 2.10, O–Ta 2.20, O–Ta 2.20, O–Ta 2.25, O–Ta 2.27, C–Ta 2.33, C–Ta 2.43, C–Ta 2.73", "O–Ta 2.12, O–Ta 2.12, O–Ta 2.15, O–Ta 2.18, C–Ta 2.34, C–Ta 2.49, C–Ta 2.94"], "packings_relaxed_with_the_potential": 238, "DFT's_other_packings_above_it_eV_per_molecule": [0.0, 0.59], "notes_on_the_results": {"doubts": ["A carboxylate has bent over, and binds through its carbon too, with two single C–O bonds. Its dipole is unlike the upright form's."]}}], "between_the_densities": {"molecules_per_nm²_with_the_lowest_energy_per_molecule": {"rev-vdW-DF2": 3.72, "r²SCAN+rVV10": 3.72, "optB88-vdW": 3.72, "BEEF-vdW": 3.72}, "one_density_is_within_0.05_eV_of_the_lowest_in_every_method": true, "energy_of_each_added_molecule_eV": {"from 3.72 to 4.35 per nm²": {"rev-vdW-DF2": -2.6, "r²SCAN+rVV10": -3.2, "optB88-vdW": -2.8, "BEEF-vdW": -1.9}, "from 4.35 to 5.21 per nm²": {"rev-vdW-DF2": -2.8, "r²SCAN+rVV10": -2.8, "optB88-vdW": -3.0, "BEEF-vdW": -2.2}}, "note": "An added molecule's energy is a small difference between two layers, which magnifies their errors several times."}, "structure_of_one_layer": {"molecules_per_nm²": 4.35, "cell_Å": [[4.754, 2.689, 0.0], [-3.803, 2.689, 0.0], [0.0, 0.0, 36.0]], "atoms_Å": ["Ta 0.95 1.34 1.00 held", "Ta 1.90 2.69 3.33 held", "Ta -1.89 1.32 5.61", "Ta -0.98 2.61 7.89", "Ta 0.00 4.03 1.00 held", "Ta 0.00 0.00 3.33 held", "Ta 0.96 1.33 5.67", "Ta 1.94 2.71 7.95", "Ta -1.90 1.34 1.00 held", "Ta -0.95 2.69 3.33 held", "Ta 0.01 4.02 5.67", "Ta -0.06 -0.06 8.01", "O -1.75 3.89 9.45", "C -0.52 4.55 9.76", "O 0.52 3.61 9.38", "C -0.50 4.94 11.21", "C 0.68 5.78 11.69", "C 0.50 6.18 13.16", "C 1.62 7.05 13.72", "H -0.58 4.01 11.81", "H -1.44 5.50 11.37", "H 1.63 5.23 11.56", "H 0.77 6.69 11.07", "H -0.47 6.71 13.27", "H 0.40 5.26 13.78", "H 1.43 7.34 14.76", "H 2.59 6.51 13.69", "H 1.74 7.97 13.13"]}, "run_times": ["rev-vdW-DF2 relaxation of a molecule in VASP, with the learned potential PET-MAD-S choosing the steps, 2 runs (17 atoms): 191 to 204 s each on 32 vCPUs (AMD EPYC).", "single points of a molecule in VASP, in rev-vdW-DF2, optB88-vdW, BEEF-vdW (17 atoms): 233 s on 32 vCPUs (AMD EPYC).", "single points of a molecule in VASP, in r²SCAN+rVV10 (17 atoms): 247 s on 32 vCPUs (Intel Xeon).", "rev-vdW-DF2 relaxation of a molecule in VASP, with the learned potential PET-MAD-S choosing the steps (2 atoms): 160 s on 8 vCPUs (AMD EPYC).", "single points of a molecule in VASP, in rev-vdW-DF2, optB88-vdW, BEEF-vdW (2 atoms): 206 s on 8 vCPUs (AMD EPYC).", "single points of a molecule in VASP, in r²SCAN+rVV10 (2 atoms): 183 s on 8 vCPUs (AMD EPYC).", "search over packings with the learned potential PET-MAD-S and D3, 12 runs (40 to 60 atoms): 193 to 551 s each on 32 vCPUs (AMD EPYC, Intel Xeon).", "rev-vdW-DF2 relaxation in VASP, with the learned potential PET-MAD-S choosing the steps, 10 runs (52 to 60 atoms): 585 to 3,211 s each on 32 vCPUs (AMD EPYC, Intel Xeon).", "rev-vdW-DF2 relaxation in VASP, with the learned potential PET-MAD-S choosing the steps, 11 runs (12 to 28 atoms): 459 to 1,437 s each on 16 vCPUs (AMD EPYC, Intel Xeon).", "single points in VASP, in rev-vdW-DF2, optB88-vdW, BEEF-vdW, 2 runs (52 to 60 atoms): 2,330 to 4,404 s each on 32 vCPUs (AMD EPYC).", "single points in VASP, in r²SCAN+rVV10, 6 runs (12 to 60 atoms): 2,041 to 8,361 s each on 32 vCPUs (AMD EPYC, Intel Xeon).", "single points in VASP, in rev-vdW-DF2, with spin, 2 runs (52 to 60 atoms): 840 to 909 s each on 32 vCPUs (AMD EPYC).", "single points in VASP, in rev-vdW-DF2, optB88-vdW, BEEF-vdW, 4 runs (12 to 28 atoms): 1,430 to 2,787 s each on 16 vCPUs (AMD EPYC).", "search over packings with the learned potential PET-MAD-S and D3, 6 runs (22 to 28 atoms): 88 to 284 s each on 16 vCPUs (AMD EPYC, Intel Xeon).", "single points in VASP, in rev-vdW-DF2, with spin (28 atoms): 531 s on 16 vCPUs (AMD EPYC)."]}